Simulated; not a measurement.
{"formula": "Ba4BiSbO8", "space_group": "Cmmm", "property": "elastic stiffness", "method": {"name": "r²SCAN, from the stresses under small strains with the atoms relaxed, at 0 K", "program": "dft", "known_error": "In our tests of r²SCAN on semiconductors and insulators without moments, the bulk modulus was typically 6% from the measured one (167 crystals), and the shear modulus 4%, mostly too high (57)."}, "notes": ["The values leave out spin–orbit coupling.", "The remaining notes are on the crystal's structure and ground state.", "With spin–orbit coupling a gap in r²SCAN is usually too narrow, so it needn't be nearer the real one than the gap without."], "caution": "Some of these results are doubtful; see the notes after them.", "values": {"bulk_modulus_GPa": null, "shear_modulus_GPa": null, "young_modulus_GPa": null, "poisson_ratio": null, "elastically_stable": null, "elastic_constants_GPa": null, "density_g_per_cm3": 6.76}, "structure": {"cell": {"a": 6.031, "b": 13.495, "c": 6.089}, "sites": [["Ba", "4i", 0, 0.355, 0], ["Ba", "4j", 0, 0.1482, 0.5], ["Bi", "2a", 0, 0, 0], ["Sb", "2c", 0.5, 0, 0.5], ["O", "4i", 0, 0.1721, 0], ["O", "4j", 0, 0.3488, 0.5], ["O", "8o", 0.2647, 0, 0.2723]], "relaxed_in": "r²SCAN", "starting_structure": "a guess, made by putting other elements into another crystal's structure, and relaxing or resizing it with learned potentials"}, "ground_state": {"method": "r²SCAN", "program": "dft", "energy_above_hull_meV_per_atom": 5, "magnetic_order": "none"}, "notes_on_the_results": {"notes": ["A strain of about 1% moves atoms by up to 0.32 Å, and that cell ends about 2 meV per atom below the relaxed crystal. So the crystal is unstable, or only a small barrier keeps it from a lower structure, and there are no reliable elastic constants. Atoms of the site O1, counting that element's sites in the structure's order, move furthest, one of them roughly along c, under the strain ε₁ = +1%, ε₄ = +1.5% (x along a and y in the plane of a and b).", "A linear fit to the stresses all the same gives, in GPa, C₁₁ = 156, C₁₂ = 63.0, C₁₃ = 77.1, C₂₂ = 179, C₂₃ = 64.9, C₃₃ = 157, C₄₄ = 22.9, C₅₅ = 70.1, C₆₆ = 37.9 (atoms relaxed under strains of about 1%, x along a and y in the plane of a and b). Hill's mean of those gives a bulk modulus of 100 GPa and a shear modulus of 42.3 GPa. These numbers may be far off, and don't count as results.", "That fit includes the lower structure's stress, so its numbers aren't this crystal's.", "The remaining notes are on the crystal's structure and ground state.", "Without spin–orbit coupling, a wide gap in r²SCAN of an oxide of Bi is typically within about 10% of the measured edge of absorption."]}, "run_times": {"this_property": ["r²SCAN relaxation in a fixed cell for the elastic constants, 6 runs (14 atoms, 96 k-points): from 18 s (4 steps) to 25 s (8 steps) on 16 vCPUs (AMD EPYC), summing to 2.1 min."]}}